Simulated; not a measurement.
{"material": "Fm-3m CsH(100) on F-43m BAs(110)", "family": "junctions of semiconductors and insulators", "design": {"substrate": "BAs", "film": "CsH", "fit": 1}, "method": "One abrupt interface between two stoichiometric slabs in vacuum, at 0 K, with the film strained to the substrate. Indices are on the axes of each space group's standard setting. Each crystal was relaxed beforehand in r²SCAN+rVV10 in VASP. The learned potential PET-MAD ranked its faces and endings, and with D3 chose the arrangement, and but for magnetic metals and some other magnets set the film's thinning and inner displacements and each slab's far face, which DFT holds as they are. r²SCAN+rVV10 in our DFT code (PAW, 480 eV, dipole correction) relaxed up to 6 Å on each side of the interface, and the same atoms of each slab alone, for up to three pairs of endings. The values are those of the pair with the highest work of separation less the cost of its two cuts, which is the potential's less what the bare slabs gain in DFT. Band edges are those of the unstrained bulk crystals in HSE06, plus any spin–orbit shift from r²SCAN in VASP, lined up by the atoms' potentials in each slab's middle, and followed to the interface along any field there.", "check_against_measurements": {"summary": "The valence offsets were compared with published measurements on 103 pairs, whatever face was measured, and the conduction offsets on 40, many of them derived from measured gaps. They were 0.91 and 0.93 eV off (root mean square). Half of the valence offsets were within 0.38 eV, but 19 missed by over 1 eV, and the worst by 3.9 eV. Sorted afterwards, those with a face that is said to be made neutral by a partly filled plane, or with a warning of a field, did no better than predicting no change, and those with a gap of over 6 eV were about 1.2 eV off. The work and the dipole are unchecked. About a fifth of the library was added after this comparison: most of its magnets, ordered alloys and semimetals, every crystal of over 24 atoms, and those with Pr, Nd or a noble gas.", "properties": {"valence offset": {"bar": "missed, with a mean error in a change of 0.92 eV, against a bar of 0.35 and 1.76 for predicting no change", "least_change_taken_as_resolved": "0.95 eV"}, "conduction offset": {"bar": "missed, with a mean error in a change of 0.70 eV, against a bar of 0.35 and 1.42 for predicting no change", "least_change_taken_as_resolved": "0.95 eV"}}}, "known_limit": "Our DFT code often warns that a k-mesh, which is shifted off Γ, lacks the crystal's symmetry. For 107 bulk crystals with that warning, the HSE06 gaps were within 0.1 eV of VASP's. Its effect on the slabs is untested.", "warnings": ["Nothing tests how far the two crystals would react in time, or whether this interface could be grown. Other faces, endings or oxygen contents can give very different values."], "caution": "Some of these results are doubtful; see the notes after them.", "substrate": {"formula": "BAs", "space_group": "F-43m", "lattice_lengths_A": [4.78, 4.78, 4.78], "face": "(110)", "cells_in_the_ending": 1, "outer_planes_before_relaxing": "BAs, BAs at 1.7 Å", "on_the_relaxed_bare_face": "each element's outermost atom lies at a depth of 0.0 Å for As and 0.5 Å for B", "hse06_gap_eV": 1.75, "r2scan_rvv10_gap_without_spin_orbit_coupling_eV": 1.34, "spin_orbit_coupling_included": true, "bare_ionisation_energy_eV": 5.45, "bare_electron_affinity_eV": 3.7}, "film": {"formula": "CsH", "space_group": "Fm-3m", "lattice_lengths_A": [6.315, 6.315, 6.315], "face": "(100)", "cells_in_the_ending": 1, "outer_planes_before_relaxing": "CsH, CsH at 3.2 Å", "on_the_relaxed_bare_face": "each element's outermost atom lies at a depth of 0.0 Å for Cs and 0.1 Å for H", "note": "The lattice lengths are the unstrained crystal's, and the bare levels the strained film's.", "hse06_gap_eV": 3.22, "r2scan_rvv10_gap_without_spin_orbit_coupling_eV": 2.56, "spin_orbit_coupling_included": true, "bare_ionisation_energy_eV": 3.55, "bare_electron_affinity_eV": 0.33}, "fit": "5 cells of CsH(100) on 6 of BAs(110), with [031] along [001], in 97.0 Å² and 228 atoms; the film is strained by +1.6% and −4.2% in the plane and +0.2% along its normal", "values": {"valence_offset_eV": 0.59, "conduction_offset_eV": 2.06, "work_of_separation_J_per_m2": 0.23, "shortest_distance_across_A": 3.71, "interface_dipole_eV": -1.31, "alignment": "staggered (type II), with the lower conduction edge in BAs and the higher valence edge in CsH"}, "standard_errors": {}, "definitions": {"valence_offset_eV": "The film's valence edge less the substrate's.", "conduction_offset_eV": "The film's conduction edge less the substrate's.", "work_of_separation_J_per_m2": "The energy to part the interface into two relaxed slabs, with the film still strained.", "shortest_distance_across_A": "The shortest distance between an atom of the substrate and one of the film.", "interface_dipole_eV": "How far joining raises the film's levels against the substrate's, from where a common vacuum level puts them."}, "search": ["the learned potential PET-MAD, with D3's dispersion, relaxed 32 placings, and has a work of separation of 0.42 J/m² for this one", "BAs ends, before relaxing and in one cell of its face, in BAs, BAs at 1.7 Å", "CsH ends, before relaxing and in one cell of its face, in CsH, CsH at 3.2 Å"], "other_endings": [], "bonding": "shortest distance across 3.71 Å (Cs–As, the film's atom first); contacts within 1.17 times their covalent radii and 0.7 Å of both atoms' shortest: Cs–As 6.2 per nm² at 3.71–4.00 Å", "structure": {"cell_A": [[0.0, 9.561, 0.0], [-10.141, 0.0, 0.0], [0.0, 0.0, 56.0]], "symbols": "B As B As B As B As B As B As B As B As B As B As B As B As B As B As B As B As B As B As B As B As B As B As B As B As B As B As B As B As B As B As B As B As B As B As B As B As B As B As B As B As B As B As B As B As B As B As B As B As B As B As B As B As B As B As B As B As B As B As B As B As B As B As B As B As B As B As B As B As B As B As B As B As B As B As B As B As B As B As B As B As B As B As B As B As Cs H Cs H Cs H Cs H Cs H Cs H Cs H Cs H Cs H Cs H Cs H Cs H Cs H Cs H Cs H Cs H Cs H Cs H Cs H Cs H Cs H Cs H Cs H Cs H Cs H Cs H Cs H Cs H Cs H Cs H", "substrate_atoms": 168, "positions_from_the_learned_potential_A": [[-5.07, 2.12, 7.62], [-6.76, 1.12, 7.09], [-6.76, 4.78, 8.92], [-5.07, 3.61, 8.94], [-5.07, 2.38, 10.64], [-6.76, 1.19, 10.62], [-6.76, 0.0, 12.31], [-5.07, 3.59, 12.31], [-5.07, 2.39, 14.0], [-6.76, 1.2, 14.0], [-6.76, 0.0, 15.69], [-5.07, 3.59, 15.69], [-5.07, 2.39, 17.38], [-6.76, 1.2, 17.38], [-6.76, 4.78, 19.07], [-5.07, 3.59, 19.07], [-5.07, 2.39, 20.76], [-6.76, 1.2, 20.76], [-6.76, 0.0, 22.45], [-5.07, 3.59, 22.45], [-5.07, 2.39, 24.14], [-6.76, 1.2, 24.14], [-6.76, 9.55, 25.82], [-5.07, 3.58, 25.84], [-5.07, 2.38, 27.54], [-6.76, 1.21, 27.52], [-6.76, 9.29, 28.85], [-5.09, 3.52, 29.35], [-5.07, 6.9, 7.62], [-6.76, 5.9, 7.09], [-6.76, 9.56, 8.92], [-5.07, 8.39, 8.94], [-5.07, 7.16, 10.64], [-6.76, 5.97, 10.62], [-6.76, 4.78, 12.31], [-5.07, 8.37, 12.31], [-5.07, 7.17, 14.0], [-6.76, 5.98, 14.0], [-6.76, 4.78, 15.69], [-5.07, 8.37, 15.69], [-5.07, 7.17, 17.38], [-6.76, 5.98, 17.38], [-6.76, 9.56, 19.07], [-5.07, 8.37, 19.07], [-5.07, 7.17, 20.76], [-6.76, 5.98, 20.76], [-6.76, 4.78, 22.45], [-5.07, 8.37, 22.45], [-5.07, 7.17, 24.14], [-6.76, 5.98, 24.14], [-6.76, 4.77, 25.82], [-5.07, 8.36, 25.83], [-5.07, 7.16, 27.52], [-6.76, 6.0, 27.52], [-6.77, 4.53, 28.85], [-5.06, 8.29, 29.33], [-1.69, 2.12, 7.62], [-3.38, 1.12, 7.09], [-3.38, 4.78, 8.92], [-1.69, 3.61, 8.94], [-1.69, 2.38, 10.64], [-3.38, 1.19, 10.62], [-3.38, 0.0, 12.31], [-1.69, 3.59, 12.31], [-1.69, 2.39, 14.0], [-3.38, 1.2, 14.0], [-3.38, 0.0, 15.69], [-1.69, 3.59, 15.69], [-1.69, 2.39, 17.38], [-3.38, 1.2, 17.38], [-3.38, 4.78, 19.07], [-1.69, 3.59, 19.07], [-1.69, 2.39, 20.76], [-3.38, 1.2, 20.76], [-3.38, 0.0, 22.45], [-1.69, 3.59, 22.45], [-1.69, 2.39, 24.14], [-3.38, 1.2, 24.14], [-3.38, 9.55, 25.82], [-1.69, 3.58, 25.84], [-1.69, 2.38, 27.53], [-3.38, 1.21, 27.53], [-3.37, 9.29, 28.85], [-1.7, 3.5, 29.38], [-1.69, 6.9, 7.62], [-3.38, 5.9, 7.09], [-3.38, 9.56, 8.92], [-1.69, 8.39, 8.94], [-1.69, 7.16, 10.64], [-3.38, 5.97, 10.62], [-3.38, 4.78, 12.31], [-1.69, 8.37, 12.31], [-1.69, 7.17, 14.0], [-3.38, 5.98, 14.0], [-3.38, 4.78, 15.69], [-1.69, 8.37, 15.69], [-1.69, 7.17, 17.38], [-3.38, 5.98, 17.38], [-3.38, 9.56, 19.07], [-1.69, 8.37, 19.07], [-1.69, 7.17, 20.76], [-3.38, 5.98, 20.76], [-3.38, 4.78, 22.45], [-1.69, 8.37, 22.45], [-1.69, 7.17, 24.14], [-3.38, 5.98, 24.14], [-3.38, 4.77, 25.82], [-1.69, 8.36, 25.83], [-1.69, 7.15, 27.52], [-3.38, 5.99, 27.52], [-3.39, 4.51, 28.85], [-1.68, 8.27, 29.34], [-8.45, 2.12, 7.62], [-0.0, 1.12, 7.09], [-0.0, 4.78, 8.92], [-8.45, 3.61, 8.94], [-8.45, 2.38, 10.64], [-10.14, 1.19, 10.62], [0.0, 0.0, 12.31], [-8.45, 3.59, 12.31], [-8.45, 2.39, 14.0], [0.0, 1.2, 14.0], [0.0, 0.0, 15.69], [-8.45, 3.59, 15.69], [-8.45, 2.39, 17.38], [0.0, 1.2, 17.38], [0.0, 4.78, 19.07], [-8.45, 3.59, 19.07], [-8.45, 2.39, 20.76], [0.0, 1.2, 20.76], [0.0, 0.0, 22.45], [-8.45, 3.59, 22.45], [-8.45, 2.39, 24.14], [0.0, 1.2, 24.14], [-0.0, 9.55, 25.82], [-8.45, 3.58, 25.83], [-8.45, 2.38, 27.52], [-10.14, 1.22, 27.52], [-10.13, 9.29, 28.84], [-8.47, 3.52, 29.33], [-8.45, 6.9, 7.62], [-0.0, 5.9, 7.09], [-0.0, 9.56, 8.92], [-8.45, 8.39, 8.94], [-8.45, 7.16, 10.64], [-10.14, 5.97, 10.62], [0.0, 4.78, 12.31], [-8.45, 8.37, 12.31], [-8.45, 7.17, 14.0], [0.0, 5.98, 14.0], [0.0, 4.78, 15.69], [-8.45, 8.37, 15.69], [-8.45, 7.17, 17.38], [0.0, 5.98, 17.38], [0.0, 9.56, 19.07], [-8.45, 8.37, 19.07], [-8.45, 7.17, 20.76], [0.0, 5.98, 20.76], [0.0, 4.78, 22.45], [-8.45, 8.37, 22.45], [-8.45, 7.17, 24.14], [0.0, 5.98, 24.14], [-10.14, 4.77, 25.82], [-8.45, 8.36, 25.84], [-8.46, 7.17, 27.54], [-0.0, 5.99, 27.52], [-0.02, 4.51, 28.84], [-8.44, 8.3, 29.37], [-6.53, 5.13, 48.91], [-5.52, 7.99, 48.84], [-9.56, 6.09, 45.75], [-6.54, 5.13, 45.76], [-6.53, 5.13, 42.57], [-9.57, 6.09, 42.57], [-9.57, 6.09, 39.41], [-6.53, 5.13, 39.41], [-6.6, 5.11, 36.04], [-9.57, 6.1, 36.47], [-9.77, 6.21, 32.28], [-6.71, 5.15, 33.08], [-2.47, 7.04, 48.91], [-1.46, 0.34, 48.84], [-5.5, 8.01, 45.75], [-2.48, 7.04, 45.76], [-2.47, 7.04, 42.57], [-5.51, 8.0, 42.57], [-5.51, 8.0, 39.41], [-2.47, 7.04, 39.41], [-2.42, 7.08, 36.11], [-5.54, 7.97, 36.31], [-5.67, 8.01, 32.93], [-2.61, 7.2, 33.2], [-4.5, 1.3, 48.91], [-3.49, 4.17, 48.84], [-7.53, 2.27, 45.75], [-4.51, 1.31, 45.76], [-4.5, 1.31, 42.57], [-7.54, 2.26, 42.57], [-7.54, 2.26, 39.41], [-4.5, 1.31, 39.41], [-4.47, 1.28, 36.14], [-7.51, 2.22, 36.34], [-7.46, 2.22, 32.61], [-4.54, 1.34, 33.23], [-0.44, 3.22, 48.91], [-9.57, 6.08, 48.84], [-3.47, 4.18, 45.75], [-0.45, 3.22, 45.76], [-0.44, 3.22, 42.57], [-3.49, 4.17, 42.57], [-3.49, 4.17, 39.41], [-0.44, 3.22, 39.41], [-0.38, 3.25, 36.09], [-3.51, 4.2, 36.26], [-3.54, 4.24, 32.85], [-0.49, 3.4, 33.18], [-8.56, 8.95, 48.91], [-7.55, 2.26, 48.84], [-1.45, 0.36, 45.75], [-8.56, 8.95, 45.76], [-8.56, 8.95, 42.57], [-1.46, 0.35, 42.57], [-1.46, 0.35, 39.41], [-8.56, 8.95, 39.41], [-8.6, 8.95, 36.07], [-1.46, 0.41, 36.36], [-1.54, 0.59, 32.53], [-8.79, 9.02, 33.14]], "relaxed_positions_A": [[-5.07, 2.12, 7.62], [-6.76, 1.12, 7.09], [-6.76, 4.78, 8.92], [-5.07, 3.61, 8.94], [-5.07, 2.38, 10.64], [-6.76, 1.19, 10.62], [-6.76, 0.0, 12.31], [-5.07, 3.59, 12.31], [-5.07, 2.39, 14.0], [-6.76, 1.2, 14.0], [-6.76, 0.0, 15.69], [-5.07, 3.59, 15.69], [-5.07, 2.39, 17.38], [-6.76, 1.2, 17.38], [-6.76, 4.78, 19.07], [-5.07, 3.59, 19.07], [-5.07, 2.39, 20.76], [-6.76, 1.2, 20.76], [-6.76, 0.0, 22.45], [-5.07, 3.59, 22.45], [-5.07, 2.39, 24.14], [-6.76, 1.2, 24.14], [-6.76, 9.55, 25.82], [-5.07, 3.58, 25.85], [-5.07, 2.38, 27.54], [-6.76, 1.21, 27.53], [-6.75, 9.27, 28.85], [-5.08, 3.49, 29.39], [-5.07, 6.9, 7.62], [-6.76, 5.9, 7.09], [-6.76, 9.56, 8.92], [-5.07, 8.39, 8.94], [-5.07, 7.16, 10.64], [-6.76, 5.97, 10.62], [-6.76, 4.78, 12.31], [-5.07, 8.37, 12.31], [-5.07, 7.17, 14.0], [-6.76, 5.98, 14.0], [-6.76, 4.78, 15.69], [-5.07, 8.37, 15.69], [-5.07, 7.17, 17.38], [-6.76, 5.98, 17.38], [-6.76, 9.56, 19.07], [-5.07, 8.37, 19.07], [-5.07, 7.17, 20.76], [-6.76, 5.98, 20.76], [-6.76, 4.78, 22.45], [-5.07, 8.37, 22.45], [-5.07, 7.17, 24.14], [-6.76, 5.98, 24.14], [-6.76, 4.77, 25.82], [-5.07, 8.36, 25.85], [-5.07, 7.16, 27.53], [-6.76, 5.99, 27.53], [-6.77, 4.5, 28.87], [-5.06, 8.27, 29.36], [-1.69, 2.12, 7.62], [-3.38, 1.12, 7.09], [-3.38, 4.78, 8.92], [-1.69, 3.61, 8.94], [-1.69, 2.38, 10.64], [-3.38, 1.19, 10.62], [-3.38, 0.0, 12.31], [-1.69, 3.59, 12.31], [-1.69, 2.39, 14.0], [-3.38, 1.2, 14.0], [-3.38, 0.0, 15.69], [-1.69, 3.59, 15.69], [-1.69, 2.39, 17.38], [-3.38, 1.2, 17.38], [-3.38, 4.78, 19.07], [-1.69, 3.59, 19.07], [-1.69, 2.39, 20.76], [-3.38, 1.2, 20.76], [-3.38, 0.0, 22.45], [-1.69, 3.59, 22.45], [-1.69, 2.39, 24.14], [-3.38, 1.2, 24.14], [-3.38, 9.55, 25.82], [-1.69, 3.58, 25.85], [-1.69, 2.38, 27.54], [-3.38, 1.21, 27.53], [-3.37, 9.27, 28.85], [-1.7, 3.49, 29.39], [-1.69, 6.9, 7.62], [-3.38, 5.9, 7.09], [-3.38, 9.56, 8.92], [-1.69, 8.39, 8.94], [-1.69, 7.16, 10.64], [-3.38, 5.97, 10.62], [-3.38, 4.78, 12.31], [-1.69, 8.37, 12.31], [-1.69, 7.17, 14.0], [-3.38, 5.98, 14.0], [-3.38, 4.78, 15.69], [-1.69, 8.37, 15.69], [-1.69, 7.17, 17.38], [-3.38, 5.98, 17.38], [-3.38, 9.56, 19.07], [-1.69, 8.37, 19.07], [-1.69, 7.17, 20.76], [-3.38, 5.98, 20.76], [-3.38, 4.78, 22.45], [-1.69, 8.37, 22.45], [-1.69, 7.17, 24.14], [-3.38, 5.98, 24.14], [-3.38, 4.77, 25.82], [-1.69, 8.36, 25.85], [-1.69, 7.16, 27.54], [-3.38, 5.98, 27.53], [-3.39, 4.48, 28.85], [-1.68, 8.26, 29.38], [-8.45, 2.12, 7.62], [-0.0, 1.12, 7.09], [-0.0, 4.78, 8.92], [-8.45, 3.61, 8.94], [-8.45, 2.38, 10.64], [-10.14, 1.19, 10.62], [0.0, 0.0, 12.31], [-8.45, 3.59, 12.31], [-8.45, 2.39, 14.0], [0.0, 1.2, 14.0], [0.0, 0.0, 15.69], [-8.45, 3.59, 15.69], [-8.45, 2.39, 17.38], [0.0, 1.2, 17.38], [0.0, 4.78, 19.07], [-8.45, 3.59, 19.07], [-8.45, 2.39, 20.76], [0.0, 1.2, 20.76], [0.0, 0.0, 22.45], [-8.45, 3.59, 22.45], [-8.45, 2.39, 24.14], [0.0, 1.2, 24.14], [-0.0, 9.55, 25.82], [-8.45, 3.58, 25.85], [-8.45, 2.39, 27.54], [-10.14, 1.21, 27.53], [-10.13, 9.26, 28.85], [-8.46, 3.5, 29.38], [-8.45, 6.9, 7.62], [-0.0, 5.9, 7.09], [-0.0, 9.56, 8.92], [-8.45, 8.39, 8.94], [-8.45, 7.16, 10.64], [-10.14, 5.97, 10.62], [0.0, 4.78, 12.31], [-8.45, 8.37, 12.31], [-8.45, 7.17, 14.0], [0.0, 5.98, 14.0], [0.0, 4.78, 15.69], [-8.45, 8.37, 15.69], [-8.45, 7.17, 17.38], [0.0, 5.98, 17.38], [0.0, 9.56, 19.07], [-8.45, 8.37, 19.07], [-8.45, 7.17, 20.76], [0.0, 5.98, 20.76], [0.0, 4.78, 22.45], [-8.45, 8.37, 22.45], [-8.45, 7.17, 24.14], [0.0, 5.98, 24.14], [-10.14, 4.77, 25.82], [-8.45, 8.36, 25.85], [-8.45, 7.17, 27.54], [-0.0, 5.98, 27.53], [-0.01, 4.48, 28.85], [-8.44, 8.27, 29.39], [-6.56, 5.15, 48.77], [-5.55, 8.01, 48.7], [-9.59, 6.12, 45.61], [-6.57, 5.15, 45.62], [-6.56, 5.15, 42.43], [-9.6, 6.11, 42.43], [-9.6, 6.11, 39.27], [-6.56, 5.15, 39.27], [-6.6, 5.14, 36.06], [-9.59, 6.12, 36.13], [-9.73, 6.19, 32.49], [-6.64, 5.17, 32.92], [-2.5, 7.06, 48.77], [-1.49, 0.37, 48.7], [-5.53, 8.03, 45.61], [-2.51, 7.06, 45.62], [-2.5, 7.06, 42.43], [-5.54, 8.02, 42.43], [-5.54, 8.02, 39.27], [-2.5, 7.06, 39.27], [-2.47, 7.07, 36.12], [-5.56, 8.0, 36.16], [-5.65, 8.03, 33.02], [-2.58, 7.14, 33.13], [-4.53, 1.33, 48.77], [-3.52, 4.19, 48.7], [-7.56, 2.29, 45.61], [-4.54, 1.33, 45.62], [-4.53, 1.33, 42.43], [-7.57, 2.28, 42.43], [-7.57, 2.28, 39.27], [-4.53, 1.33, 39.27], [-4.51, 1.31, 36.14], [-7.55, 2.27, 36.12], [-7.52, 2.27, 32.84], [-4.54, 1.33, 33.1], [-0.47, 3.24, 48.77], [-9.6, 6.1, 48.7], [-3.5, 4.2, 45.61], [-0.48, 3.24, 45.62], [-0.47, 3.24, 42.43], [-3.52, 4.2, 42.43], [-3.52, 4.2, 39.27], [-0.47, 3.24, 39.27], [-0.45, 3.26, 36.1], [-3.54, 4.2, 36.09], [-3.54, 4.23, 32.86], [-0.47, 3.34, 33.1], [-8.59, 8.97, 48.77], [-7.58, 2.28, 48.7], [-1.48, 0.38, 45.61], [-8.59, 8.98, 45.62], [-8.59, 8.98, 42.43], [-1.49, 0.37, 42.43], [-1.49, 0.37, 39.27], [-8.59, 8.98, 39.27], [-8.62, 8.98, 36.11], [-1.49, 0.4, 36.12], [-1.53, 0.49, 32.77], [-8.69, 9.01, 33.08]], "largest_force_eV_per_A": 0.056}, "notes_on_the_results": {"warnings": ["The joined cell has next to no gap in r²SCAN, so the offsets depend on how the states there are filled."]}, "run_times": ["structure search with the learned potential PET-MAD and D3 (228 atoms): 469 s on 16 vCPUs (AMD EPYC).", "r²SCAN+rVV10 potentials and edges of a bulk crystal in our DFT code, 2 runs (2 atoms): 3 to 4 s each on 16 vCPUs (AMD EPYC).", "HSE06 band edges of a bulk crystal in our DFT code, 2 runs (2 atoms): 4 to 8 s each on 16 vCPUs (AMD EPYC, Intel Xeon).", "r²SCAN+rVV10 relaxation of a slab in our DFT code, 3 runs (60 to 228 atoms): 30 to 390 s each on 16 vCPUs (AMD EPYC, Intel Xeon).", "r²SCAN+rVV10 single point of a slab in our DFT code, 3 runs (60 to 228 atoms): 25 to 286 s each on 16 vCPUs (Intel Xeon)."]}